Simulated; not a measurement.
{"formula": "Ca2Mn12P7", "space_group": "P-6", "property": "magnetic ground state among collinear orders", "method": {"name": "r²SCAN", "program": "dft", "known_error": "On metals of V to Ni other than oxides and halides in our tests, it told rightly whether a magnet has a net moment or is an antiferromagnet in 82 of 96, made strong magnets' net moments 14% too large on average, and gave moments to 13 of 22 that have no magnetic order. Its competing phases and elements may have used any of our builds. Put on one zero, their energies agreed within 0.13 meV per atom in nine of ten, but about one magnetic run in fifty ended in another state."}, "notes": ["The moments are spins alone, and a site's is that within a sphere whose radius is about 0.4 of its atom's shortest bond.", "A label such as Mn1 counts that element's sites, in the structure's order.", "Moments that are too large can reverse the polarisation's sign, as they do in iron.", "In our tests r²SCAN made most magnetic metals' net moments too large, a few by over half. A weak moment can be several times too large, and even a large one may not be real.", "r²SCAN's large moments on Mn made several metals' volumes over 5% too large in our tests."], "caution": "Some of these results are doubtful; see the notes after them.", "values": {"magnetic_order": "ferrimagnetic", "kind_of_order_is_decided_in_this_method": true, "net_moment_μB_per_formula_unit": 2.08, "magnetisation_T": 0.08, "site_moments_μB": {"Mn1": -3.11, "Mn2": -2.93, "Mn3": 3.04, "Mn4": 3.72, "P1": 0.04, "P2": 0.04, "P3": -0.03}, "spin_polarisation_at_fermi_level_percent": -3, "list_of_orders": [{"order": "the ground state's order (spins opposed in none of the Mn1–Mn2 pairs at 2.59 Å, all of the Mn2–Mn3 pairs at 2.70 Å and none of the Mn3–Mn4 pairs at 2.74 Å)", "energy_meV_per_magnetic_atom": -184}, {"order": "spins opposed in none of the Mn1–Mn2 pairs at 2.59 Å, all of the Mn2–Mn3 pairs at 2.70 Å and 2/3 of the Mn3–Mn4 pairs at 2.74 Å", "energy_meV_per_magnetic_atom": -143}, {"order": "spins opposed in 2/3 of the Mn1–Mn2 pairs at 2.59 Å, all of the Mn2–Mn3 pairs at 2.70 Å and none of the Mn3–Mn4 pairs at 2.74 Å", "energy_meV_per_magnetic_atom": -136}, {"order": "spins opposed in all of the Mn1–Mn2 pairs at 2.59 Å, all of the Mn2–Mn3 pairs at 2.70 Å and all of the Mn3–Mn4 pairs at 2.74 Å", "energy_meV_per_magnetic_atom": -108}, {"order": "parallel spins", "energy_meV_per_magnetic_atom": 0}]}, "structure": {"cell": {"a": 9.575, "c": 3.826}, "sites": [["Ca", "1a", 0, 0, 0], ["Ca", "1d", "1/3", "2/3", 0.5], ["Mn", "3j", 0.091, 0.3806, 0], ["Mn", "3j", 0.3872, 0.215, 0], ["Mn", "3k", 0.0524, 0.7654, 0.5], ["Mn", "3k", 0.5403, 0.1057, 0.5], ["P", "1e", "2/3", "1/3", 0], ["P", "3j", 0.0834, 0.6291, 0], ["P", "3k", 0.2531, 0.0439, 0.5]], "relaxed_in": "r²SCAN", "starting_structure": "a guess, made by putting other elements into another crystal's structure, and relaxing or resizing it with learned potentials"}, "ground_state": {"method": "r²SCAN", "program": "dft", "energy_above_hull_meV_per_atom": 27}, "notes_on_the_results": {"notes": ["By their coarse meshes of k-points, the list's energies can be several meV off.", "The polarisation is averaged over about 0.1 eV, and is negative since it favours the minority spin.", "Spins are parallel out to 2.59 Å, and opposed in all of the Mn2–Mn3 pairs at 2.70 Å and in none of the Mn3–Mn4 pairs at 2.74 Å.", "This is the lowest state found from 96 collinear starts. The list's distances and energies, per Mn, are from rougher runs with fewer k-points, on one structure close to the final one. With the two compared states relaxed and with the full k-points, this state lies 91 meV per Mn below parallel spins. The list leaves out further states, from −113 up."]}}